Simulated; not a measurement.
{"reaction": "Si(CH3)(OH)3 + H2O → Si(OH)4 + CH4", "what": "Protolysis in the gas: the OH of H2O takes the place of CH3 on Si, and that leaves with its H.", "about": "One reaction of two uncharged molecules in the gas. The first is a precursor for atomic layer or chemical vapour deposition, a fragment of one or the product of its earlier exchanges, and the other a co-reactant, etchant, by-product or radical that it may meet. Such reactions run where doses overlap, and are only analogues of those on a surface. The reaction was listed by rule, so the same pair may react faster in another way, and its molecules may never have been made. Each is taken as a monomer, though some, such as BH3 and many of Al's, dimerise. Formulas show which atoms are joined, and no multiple bonds.", "method": {"program": "PySCF 2.15.1, in Gaussian basis sets with density fitting. Elements beyond Kr have scalar-relativistic core potentials, and lighter ones no relativity.", "search": "The learned potential OrbMol-v2 searched each molecule's shapes, conformers and spins. It sought the path from random guesses with the bonds half made, and by drawing the free molecules together, and followed each saddle down on both sides. Isomers of one complex are taken to interconvert freely.", "structures": "The lowest few forms of each molecule and the lowest path's saddles were relaxed in ωB97X-D3(BJ), in def2-TZVP with def2-SVP on C and H. So were that path's intermediates, and the reactants' complex and the deepest one where the potential binds them by over 34 kJ/mol, in one whole spin. That functional also gave the harmonic vibrations (by finite differences), the dipoles, the Mayer bond orders and the Hirshfeld charges, whose free atoms are spherical, spin-restricted Hartree–Fock ones.", "energies": "Single points on those structures in def2-TZVPD, with no counterpoise correction. ωB97M-V is the main method, and each molecule has the spin that is lowest in it. Open shells are unrestricted, and so is a singlet saddle, pair's complex or molecule with a partly filled d shell, where ωB97X-D3(BJ) finds that lower. Those states were tested for stability only in that functional, from which the others start. The d⁰ molecules of Cr, Ru and Os were tested too, unless a doubt says otherwise, but are taken as open shells only where all four functionals prefer that by 8 kJ/mol or more, since exact exchange favours it. Other singlet molecules are restricted and untested. r²SCAN has no exact exchange, and usually puts barriers too low. Spin–orbit coupling is left out, but for the levels of free O, OH and halogen atoms, which are from separate first-order PBE0 runs in our DFT code.", "CCSD(T)": "On restricted Hartree–Fock orbitals with a frozen core, in def2-TZVPP, plus MP2's change on going to def2-QZVPP. It isn't extrapolated to a complete basis. Transition metals' outer s and p shells, and the d shells of Ga to Br and In to I, are correlated in these valence bases with no counterpoise correction, which overbinds their saddles and complexes (by up to 26 kJ/mol, or 39%, in a few tests in MP2).", "thermal_terms": "Ideal gases at 1 bar, of rigid rotors with unscaled harmonic vibrations, each in one conformer. The entropy of modes under about 100 cm⁻¹ is damped by Grimme's formula. All the methods share these terms.", "rates": "Transition-state theory from the free reactants over each saddle, with Eckart's tunnelling. That is in series with their meeting, as hard spheres 5 Å across, and with the products' parting, by detailed balance with such a meeting (or for a single product, with its falling apart at kT/h). They're forward rates, in the limit of high pressure, with any complex in a steady state. An error of 10 kJ/mol changes one eightfold at 300 °C. The shared entropies' error can be tenfold too, and isn't in the spread."}, "known_errors": ["Against measurements on small molecules, ωB97M-V missed three of our five marks. Its reaction enthalpies are off by 7 kJ/mol on average (8%) in 27 cases with no transition metal, which passed, and by 20 (24%) in 14 with one, which missed. Its 16 rates of abstraction are off threefold on average, which passed. Its 12 other rates are off twentyfold, and their changes between like cases by 106%, which missed. The worst are its only two of transition metals: Ti(NMe2)4 with NH3 is ten million times too slow, for no known reason, and Fe(CO)4 with H2, which changes spin, 20,000 times too fast. Its 20 activation energies are off by 7 kJ/mol (42%), which missed. In that order CCSD(T), which lacks that Ti case, is off by 6%, 16%, elevenfold, eightfold and 21%. Four more cases have no calculated rate. Nearly all the rates are of silanes and germanes, and none is of Mo, W, Ru, Rh or Ir, nor of an exchange between centres, a silylation, an addition to an oxo or a transfer of O.", "In 47 random cases with a rate, most of them small, a separate search from other random starts gave one over ten times higher in 1 (2%), by 300,000 times, and over ten times lower in 2.", "DFT refines only the potential's lowest saddle for a stage, unless that fails. "], "molecules": {"Si(CH3)(OH)3": {"spin": "singlet", "reacting_bonds": ["Si–C 1.85 Å, order 1.15"], "charges_e": ["Si +0.52"], "dipole_D": 1.45, "symmetry_number": 1}, "H2O": {"spin": "singlet", "reacting_bonds": ["H–O 0.96 Å, order 1.00"], "dipole_D": 2.05, "symmetry_number": 2}, "Si(OH)4": {"spin": "singlet", "reacting_bonds": ["Si–O 1.64 Å, order 1.25"], "charges_e": ["Si +0.57"], "dipole_D": 0.01, "symmetry_number": 2}, "CH4": {"spin": "singlet", "reacting_bonds": ["H–C 1.10 Å, order 1.00"], "dipole_D": 0.0, "symmetry_number": 12}}, "reaction_enthalpy_at_298_K_kJ_mol": {"ωB97M-V": -112.6, "PW6B95-D3(BJ)": -115.2, "PBE0-D3(BJ)": -107.0, "r²SCAN-D4": -116.6, "CCSD(T)": -115.0, "range": "9.6 kJ/mol, 8% of their mean size", "signs": "agree"}, "of_which_zero_point_kJ_mol": 3.9, "reaction_entropy_at_298_K_J_mol_K": -30.9, "ωB97M-V_reaction_free_energy_at_1_bar_kJ_mol": {"100 °C": -101.3, "200 °C": -98.4, "300 °C": -95.4, "400 °C": -92.4}, "paths": [{"whole_spin": "singlet", "tries": 336, "path": "The lowest found. A lower one may exist.", "stages": [{"saddle_between": "the reactants' complex and the products' complex, by descents in DFT", "imaginary_mode_cm-1": "1223i", "enthalpy_over_the_free_reactants_at_298_K_kJ_mol": {"ωB97M-V": 152.6, "PW6B95-D3(BJ)": 151.0, "PBE0-D3(BJ)": 144.5, "r²SCAN-D4": 134.9, "CCSD(T)": 162.5, "range": "27.6 kJ/mol, 19% of their mean size", "signs": "agree"}, "of_which_zero_point_kJ_mol": 6.3, "entropy_at_298_K_J_mol_K": -183.5, "parting": ["Si–C 2.13 Å, order 0.62", "H–O 1.27 Å, order 0.38"], "forming": ["Si–O 1.88 Å, order 0.75", "H–C 1.34 Å, order 0.46"], "other_bonds_between_the_two": ["Si–H 1.79 Å, order 0.16"], "charge_on_the_first_reactants_atoms_e": 0.0, "structure_Å": "C 0.00 0.00 0.00; H -0.61 0.91 0.00; H -0.64 -0.83 0.36; H 0.30 -0.26 -1.02; Si 1.83 0.92 0.59; O 3.20 0.24 -0.03; H 3.52 -0.50 0.49; O 1.68 1.97 1.87; H 1.65 2.88 1.56; O 1.61 2.06 -0.62; H 2.15 1.89 -1.40; O 1.71 -0.48 1.85; H 1.53 -0.10 2.73; H 0.71 -0.39 1.07"}], "lowest_complexes_found": [{"what": "the reactants' complex", "enthalpy_over_the_free_reactants_at_298_K_kJ_mol": {"ωB97M-V": -30.9, "PW6B95-D3(BJ)": -28.5, "PBE0-D3(BJ)": -32.3, "r²SCAN-D4": -33.2, "range": "4.7 kJ/mol, 15% of their mean size", "signs": "agree"}, "entropy_at_298_K_J_mol_K": -138.0, "parting": ["Si–C 1.85 Å, order 1.16", "H–O 0.97 Å, order 0.97"], "forming": ["Si–O 3.48 Å, order 0.00", "H–C 4.39 Å, order 0.00"], "charge_on_the_first_reactants_atoms_e": -0.02}]}], "rates": {"°C": [100, 200, 300, 400], "log10_rate_constant_cm3_per_molecule_and_s": {"ωB97M-V": [-36.8, -32.3, -29.3, -27.2], "PW6B95-D3(BJ)": [-36.6, -32.2, -29.2, -27.1], "PBE0-D3(BJ)": [-35.7, -31.4, -28.6, -26.5], "r²SCAN-D4": [-34.4, -30.4, -27.7, -25.8], "CCSD(T)": [-38.2, -33.4, -30.2, -27.9], "range": [3.8, 3.0, 2.5, 2.1]}, "ωB97M-V_log10_chance_per_collision": [-27.6, -23.1, -20.2, -18.1], "ωB97M-V_limited_at_300_°C_by": "a saddle", "ωB97M-V_tunnelling_factor_at_the_highest_saddle": [3.2, 1.9, 1.5, 1.4]}, "run_times": ["search over shapes, conformers and spins, with the learned potential OrbMol-v2, 4 runs (3 to 11 atoms): 9 to 27 s each on 4 vCPUs (AMD EPYC, Intel Xeon).", "ωB97X-D3(BJ) relaxations and vibrations, and single points in four functionals, in PySCF, 2 runs (9 to 11 atoms): 128 to 154 s each on 8 vCPUs (AMD EPYC).", "ωB97X-D3(BJ) relaxations and vibrations, and single points in four functionals, in PySCF, 2 runs (3 to 5 atoms): 15 to 18 s each on 4 vCPUs (AMD EPYC).", "search for a reaction's path, with the learned potential OrbMol-v2, 2 runs (14 atoms): 426 to 763 s each on 16 vCPUs (AMD EPYC).", "ωB97X-D3(BJ) saddle search and vibrations, and single points in four functionals, in PySCF (14 atoms): 1,089 s on 8 vCPUs (AMD EPYC).", "ωB97X-D3(BJ) relaxation of a complex, its vibrations, and single points in four functionals, in PySCF (14 atoms): 533 s on 8 vCPUs (AMD EPYC).", "CCSD(T) in a triple-zeta basis, and MP2 in that and a quadruple-zeta one, in PySCF (14 atoms): 672 s on 16 vCPUs (AMD EPYC).", "CCSD(T) in a triple-zeta basis, and MP2 in that and a quadruple-zeta one, in PySCF, 2 runs (9 to 11 atoms): 257 to 272 s each on 8 vCPUs (AMD EPYC).", "CCSD(T) in a triple-zeta basis, and MP2 in that and a quadruple-zeta one, in PySCF, 2 runs (3 to 5 atoms): 5 to 7 s each on 4 vCPUs (AMD EPYC)."]}